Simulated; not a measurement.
{"formula": "Ni6SnS2", "space_group": "I4mm", "property": "a calculation that gave no result", "of": {"calculation": "magnetocrystalline anisotropy", "settings": {"functional": "r2SCAN", "self-consistent": false}}, "method": {"name": "magnetocrystalline anisotropy, for the crystal as relaxed in r²SCAN", "program": "dft"}, "caution": "The crystal's structure or ground state is in some doubt; see the notes after the results.", "structure": {"cell": {"a": 3.609, "c": 18.043}, "sites": [["Ni", "2a", 0, 0, 0], ["Ni", "2a", 0, 0, 0.2915], ["Ni", "4b", 0, 0.5, 0.1056], ["Ni", "4b", 0, 0.5, 0.3928], ["Sn", "2a", 0, 0, 0.4984], ["S", "2a", 0, 0, 0.1745], ["S", "2a", 0, 0, 0.8182]], "relaxed_in": "r²SCAN", "starting_structure": "a guess, made by putting other elements into another crystal's structure, and relaxing or resizing it with learned potentials"}, "ground_state": {"method": "r²SCAN", "program": "dft", "energy_above_hull_meV_per_atom": 41, "magnetic_order": "ferrimagnetic", "kind_of_order_is_decided_in_this_method": false}, "notes_on_the_results": {"notes": ["The anisotropy is not settled, since the spins' response to spin–orbit coupling comes out unstable. An unstable response may be the method's fault, or the calculated collinear order may be no minimum.", "The remaining notes are on the crystal's structure and ground state.", "The magnetic order is undecided, since the lowest states are too close to rank with confidence. DFT often gives a metal weak moments that the real one lacks, so this one's may not be real."]}, "run_times": {"this_calculation": ["r²SCAN single point with force-theorem magnetic anisotropy, stopped by an error, 3 runs (18 atoms, 200 k-points, spin-polarised): 5.1 to 11 min each on 16 vCPUs (AMD EPYC), summing to 22 min."]}}